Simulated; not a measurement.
{"formula": "KYP2S6", "space_group": "P-1", "property": "band gap", "method": {"name": "HSE06, without phonons or spin–orbit coupling, but for the values that name the coupling", "program": "dft", "known_error": "In our tests on 150 semiconductors to which it gave 1 to 4 eV, HSE06 missed the measured gap by 0.3 eV on average, and was up to about 1 eV too narrow in ionic ones."}, "notes": ["Coordinates of k are in the reciprocal axes of the conventional cell."], "structure": {"cell": {"a": 7.116, "b": 7.31, "c": 9.282, "alpha": 86.38, "beta": 88.01, "gamma": 89.61}, "sites": [["K", "2i", 0.0258, 0.097, 0.2457], ["Y", "2i", 0.4684, 0.6184, 0.2412], ["P", "2i", 0.1512, 0.5274, 0.5263], ["P", "2i", 0.4425, 0.8908, 0.9352], ["S", "2i", 0.16, 0.5043, 0.7441], ["S", "2i", 0.2139, 0.7769, 0.4343], ["S", "2i", 0.2131, 0.7916, 0.0491], ["S", "2i", 0.3217, 0.3373, 0.4376], ["S", "2i", 0.3585, 0.3124, 0.0513], ["S", "2i", 0.406, 0.0133, 0.7383]], "relaxed_in": "r²SCAN", "starting_structure": "a guess, made by putting other elements into another crystal's structure, and relaxing or resizing it with learned potentials"}, "values": {"band_gap_eV": 3.54, "gap_type": "indirect", "valence_top_at": "zone-boundary point k = (0.5, 0.5, 0)", "conduction_bottom_at": "zone-boundary point k = (0.5, 0, 0.5)", "least_direct_gap_eV": 3.64, "least_direct_gap_at": "zone-boundary point k = (0.5, 0, 0.5)", "band_gap_with_spin_orbit_eV": 3.54}, "ground_state": {"method": "r²SCAN", "program": "dft", "energy_above_hull_meV_per_atom": 0, "band_gap_eV": 2.88, "magnetic_order": "none"}, "notes_on_the_results": {"notes": ["Spin–orbit coupling doesn't change the gap in r²SCAN on this structure, and so is taken not to change HSE06's."]}, "run_times": {"this_property": ["HSE06 single point with band energies (20 atoms, 24 k-points, bands at 4 k-points): 28 s on 32 vCPUs (Intel Xeon).", "r²SCAN+SOC single point with band energies (20 atoms, 24 k-points, with a search for the band edges over many further k-points): 24 s on 16 vCPUs (Intel Xeon).", "Together these used 21 vCPU-minutes.", "Of these, the runs added for a study of the band edges with spin–orbit coupling (methods run: r²SCAN+SOC) used 6.4 vCPU-minutes.", "A calculation may also rest on runs that weren't added for it."]}}